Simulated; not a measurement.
{"formula": "MgPd6Pt", "space_group": "Fm-3m", "property": "Bader charges", "method": {"name": "r²SCAN, with Bader's analysis of the density", "program": "our DFT code", "known_error": "In our tests on over 100 crystals, our DFT code's and VASP's mean charges of an element differed by 0.01 e in the median, and by about 0.3 e at most, in perchlorates, where our DFT code's match a calculation with all the electrons."}, "notes": ["A Bader charge is not an oxidation state: in a salt it's usually smaller, and in an alloy it also counts how the atoms share the space.", "Our own script averages the atoms' charges, and gives any maximum of the density on a bond between two like atoms of a non-metal or metalloid to those atoms.", "Electrons between the atoms, as in an electride, count as an atom's unless the density has a maximum there.", "The values leave out spin–orbit coupling."], "structure": {"cell": {"a": 7.825}, "sites": [["Mg", "4a", 0, 0, 0], ["Pd", "24d", 0, 0.25, 0.25], ["Pt", "4b", 0.5, 0.5, 0.5]], "relaxed_in": "r²SCAN", "starting_structure": "a guess, made by putting other elements into another crystal's structure, and relaxing or resizing it with learned potentials"}, "values": {"mean_charges_e": {"Mg": 1.63, "Pd": -0.23, "Pt": -0.26}, "mean_basin_volumes_Å3": {"Mg": 5.3, "Pd": 16.2, "Pt": 17.0}}, "ground_state": {"method": "r²SCAN", "program": "our DFT code", "energy_above_hull_meV_per_atom": 0, "magnetic_order": "none"}, "run_times": {"this_property": ["Our DFT code, r²SCAN single point with Bader charges (8 atoms, 9×9×9 k-mesh): 12 s on 4 vCPUs (AMD EPYC)."]}}